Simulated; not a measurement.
{"material": "Fd-3m Si(100) on P6₃mc GaN(11-20)", "family": "junctions of semiconductors and insulators", "design": {"substrate": "GaN", "film": "Si", "fit": 1}, "method": "One abrupt interface between two stoichiometric slabs in vacuum, at 0 K, with the film strained to the substrate. Indices are on the axes of each space group's standard setting. Each crystal was relaxed beforehand in r²SCAN+rVV10 in VASP. The learned potential PET-MAD ranked its faces and endings, and with D3 chose the arrangement, and but for magnetic metals and some other magnets set the film's thinning and inner displacements and each slab's far face, which DFT holds as they are. r²SCAN+rVV10 in our DFT code (PAW, 480 eV, dipole correction) relaxed up to 6 Å on each side of the interface, and the same atoms of each slab alone, for up to three pairs of endings. The values are those of the pair with the highest work of separation less the cost of its two cuts, which is the potential's less what the bare slabs gain in DFT. Band edges are those of the unstrained bulk crystals in HSE06, plus any spin–orbit shift from r²SCAN in VASP, lined up by the atoms' potentials in each slab's middle, and followed to the interface along any field there.", "check_against_measurements": {"summary": "The valence offsets were compared with published measurements on 103 pairs, whatever face was measured, and the conduction offsets on 40, many of them derived from measured gaps. They were 0.91 and 0.93 eV off (root mean square). Half of the valence offsets were within 0.38 eV, but 19 missed by over 1 eV, and the worst by 3.9 eV. Sorted afterwards, those with a face that is said to be made neutral by a partly filled plane, or with a warning of a field, did no better than predicting no change, and those with a gap of over 6 eV were about 1.2 eV off. The work and the dipole are unchecked. About a fifth of the library was added after this comparison: most of its magnets, ordered alloys and semimetals, every crystal of over 24 atoms, and those with Pr, Nd or a noble gas.", "properties": {"valence offset": {"bar": "missed, with a mean error in a change of 0.92 eV, against a bar of 0.35 and 1.76 for predicting no change", "least_change_taken_as_resolved": "0.95 eV"}, "conduction offset": {"bar": "missed, with a mean error in a change of 0.70 eV, against a bar of 0.35 and 1.42 for predicting no change", "least_change_taken_as_resolved": "0.95 eV"}}}, "known_limit": "Our DFT code often warns that a k-mesh, which is shifted off Γ, lacks the crystal's symmetry. For 107 bulk crystals with that warning, the HSE06 gaps were within 0.1 eV of VASP's. Its effect on the slabs is untested.", "warnings": ["Nothing tests how far the two crystals would react in time, or whether this interface could be grown. Other faces, endings or oxygen contents can give very different values."], "caution": "Some of these results are doubtful; see the notes after them.", "substrate": {"formula": "GaN", "space_group": "P6_3mc", "lattice_lengths_A": [3.182, 3.182, 5.183], "face": "(11-20)", "cells_in_the_ending": 1, "outer_planes_before_relaxing": "Ga₂N₂, Ga₂N₂ at 1.6 Å", "on_the_relaxed_bare_face": "each element's outermost atom lies at a depth of 0.0 Å for N and 0.2 Å for Ga", "hse06_gap_eV": 3.2, "r2scan_rvv10_gap_without_spin_orbit_coupling_eV": 2.32, "spin_orbit_coupling_included": true, "bare_ionisation_energy_eV": 6.62, "bare_electron_affinity_eV": 3.43}, "film": {"formula": "Si", "space_group": "Fd-3m", "lattice_lengths_A": [5.431, 5.431, 5.431], "face": "(100)", "cells_in_the_ending": 1, "outer_planes_before_relaxing": "Si, Si at 1.4 Å, Si at 2.7 Å", "note": "The lattice lengths are the unstrained crystal's, and the bare levels the strained film's.", "hse06_gap_eV": 1.12, "r2scan_rvv10_gap_without_spin_orbit_coupling_eV": 0.72, "spin_orbit_coupling_included": false, "bare_ionisation_energy_eV": 5.32, "bare_electron_affinity_eV": 4.21}, "fit": "2 cells of Si(100) on 1 of GaN(11-20), with [010] along [0001], in 28.6 Å² and 86 atoms; the film is strained by +1.5% and −4.6% in the plane and +1.5% along its normal", "values": {"valence_offset_eV": 2.13, "conduction_offset_eV": 0.04, "work_of_separation_J_per_m2": 2.26, "shortest_distance_across_A": 1.79, "interface_dipole_eV": 0.83, "alignment": "between types I and II, as the two conduction edges are nearly level"}, "standard_errors": {}, "definitions": {"valence_offset_eV": "The film's valence edge less the substrate's.", "conduction_offset_eV": "The film's conduction edge less the substrate's.", "work_of_separation_J_per_m2": "The energy to part the interface into two relaxed slabs, with the film still strained.", "shortest_distance_across_A": "The shortest distance between an atom of the substrate and one of the film.", "interface_dipole_eV": "How far joining raises the film's levels against the substrate's, from where a common vacuum level puts them."}, "search": ["the learned potential PET-MAD, with D3's dispersion, relaxed 32 placings, and has a work of separation of 2.40 J/m² for this one", "GaN ends, before relaxing and in one cell of its face, in Ga₂N₂, Ga₂N₂ at 1.6 Å", "Si ends, before relaxing and in one cell of its face, in Si, Si at 1.4 Å, Si at 2.7 Å", "the far face of Si, away from the interface, is capped with hydrogen, which the count of atoms includes"], "other_endings": [], "bonding": "shortest distance across 1.79 Å (Si–N, the film's atom first); contacts within 1.17 times their covalent radii and 0.7 Å of both atoms' shortest: Si–N 7.0 per nm² at 1.79–1.81 Å", "structure": {"cell_A": [[5.183, 0.0, 0.0], [0.0, 5.512, 0.0], [0.0, 0.0, 56.0]], "symbols": "Ga Ga N N Ga Ga N N Ga Ga N N Ga Ga N N Ga Ga N N Ga Ga N N Ga Ga N N Ga Ga N N Ga Ga N N Ga Ga N N Ga Ga N N Ga Ga N N Si Si Si Si Si Si Si Si Si Si Si Si Si Si Si Si Si H H Si Si Si Si Si Si Si Si Si Si Si Si Si Si Si Si Si H H", "substrate_atoms": 48, "positions_from_the_learned_potential_A": [[5.06, 0.73, 7.1], [2.46, 4.78, 7.1], [3.25, 0.93, 6.87], [0.66, 4.57, 6.87], [5.18, 3.65, 8.42], [2.59, 1.86, 8.42], [3.23, 3.68, 8.46], [0.64, 1.84, 8.46], [5.18, 0.91, 10.08], [2.59, 4.6, 10.08], [3.22, 0.93, 10.05], [0.63, 4.58, 10.05], [5.18, 3.67, 11.64], [2.59, 1.84, 11.64], [3.23, 3.67, 11.64], [0.64, 1.84, 11.64], [5.18, 0.92, 13.23], [2.59, 4.59, 13.23], [3.23, 0.92, 13.23], [0.64, 4.59, 13.23], [5.18, 3.67, 14.82], [2.59, 1.84, 14.82], [3.23, 3.67, 14.82], [0.64, 1.84, 14.82], [5.18, 0.92, 16.42], [2.59, 4.59, 16.42], [3.23, 0.92, 16.42], [0.64, 4.59, 16.42], [5.18, 3.67, 18.01], [2.59, 1.84, 18.01], [3.23, 3.67, 18.01], [0.64, 1.84, 18.01], [5.18, 0.92, 19.58], [2.59, 4.6, 19.58], [3.23, 0.92, 19.6], [0.64, 4.59, 19.6], [5.17, 3.66, 21.16], [2.59, 1.85, 21.17], [3.23, 3.68, 21.18], [0.64, 1.83, 21.19], [5.18, 0.9, 22.74], [2.59, 4.61, 22.73], [3.23, 0.93, 22.78], [0.64, 4.58, 22.77], [0.07, 3.68, 24.38], [2.66, 1.76, 24.45], [3.2, 3.68, 24.32], [0.65, 1.77, 24.38], [2.75, 4.33, 47.75], [4.28, 5.49, 46.44], [2.98, 1.36, 45.07], [1.67, 5.5, 43.7], [2.97, 4.12, 42.32], [4.26, 5.5, 40.94], [2.97, 1.37, 39.57], [1.67, 5.5, 38.19], [2.97, 4.12, 36.81], [4.26, 5.5, 35.43], [2.97, 1.37, 34.05], [1.67, 5.5, 32.67], [2.97, 4.12, 31.3], [4.26, 5.51, 29.89], [2.91, 1.38, 28.52], [1.59, 0.02, 27.09], [3.35, 4.54, 25.87], [3.18, 3.98, 49.13], [1.66, 5.32, 47.98], [0.16, 1.58, 47.75], [1.69, 2.73, 46.44], [0.39, 4.11, 45.07], [4.26, 2.75, 43.7], [0.38, 1.37, 42.32], [1.67, 2.75, 40.94], [0.38, 4.12, 39.57], [4.26, 2.75, 38.19], [0.38, 1.37, 36.81], [1.67, 2.75, 35.43], [0.38, 4.12, 34.05], [4.26, 2.75, 32.67], [0.38, 1.37, 31.3], [1.68, 2.74, 29.95], [0.43, 4.11, 28.56], [4.25, 2.79, 27.21], [5.02, 1.03, 25.8], [0.59, 1.23, 49.13], [4.26, 2.56, 47.98]], "relaxed_positions_A": [[5.06, 0.73, 7.1], [2.46, 4.78, 7.1], [3.25, 0.93, 6.87], [0.66, 4.57, 6.87], [5.18, 3.65, 8.42], [2.59, 1.86, 8.42], [3.23, 3.68, 8.46], [0.64, 1.84, 8.46], [5.18, 0.91, 10.08], [2.59, 4.6, 10.08], [3.22, 0.93, 10.05], [0.63, 4.58, 10.05], [5.18, 3.67, 11.64], [2.59, 1.84, 11.64], [3.23, 3.67, 11.64], [0.64, 1.84, 11.64], [5.18, 0.92, 13.23], [2.59, 4.59, 13.23], [3.23, 0.92, 13.23], [0.64, 4.59, 13.23], [5.18, 3.67, 14.82], [2.59, 1.84, 14.82], [3.23, 3.67, 14.82], [0.64, 1.84, 14.82], [5.18, 0.92, 16.42], [2.59, 4.59, 16.42], [3.23, 0.92, 16.42], [0.64, 4.59, 16.42], [5.18, 3.67, 18.01], [2.59, 1.84, 18.01], [3.23, 3.67, 18.01], [0.64, 1.84, 18.01], [5.18, 0.91, 19.59], [2.59, 4.6, 19.59], [3.23, 0.92, 19.6], [0.64, 4.59, 19.59], [5.18, 3.66, 21.17], [2.59, 1.85, 21.19], [3.23, 3.68, 21.18], [0.64, 1.83, 21.18], [5.18, 0.89, 22.75], [2.59, 4.62, 22.75], [3.24, 0.94, 22.78], [0.65, 4.57, 22.76], [0.1, 3.66, 24.39], [2.68, 1.78, 24.49], [3.2, 3.71, 24.33], [0.66, 1.75, 24.38], [2.79, 4.35, 47.78], [4.32, 5.5, 46.47], [3.02, 1.37, 45.1], [1.71, 5.52, 43.72], [3.01, 4.14, 42.35], [4.3, 5.51, 40.97], [3.01, 1.38, 39.59], [1.71, 5.51, 38.21], [3.01, 4.14, 36.83], [4.3, 5.51, 35.46], [3.01, 1.38, 34.08], [1.71, 5.51, 32.7], [3.01, 4.14, 31.32], [4.3, 5.51, 29.92], [2.96, 1.39, 28.55], [1.66, 0.03, 27.12], [3.44, 4.55, 25.89], [3.22, 3.99, 49.15], [1.7, 5.33, 48.01], [0.2, 1.59, 47.78], [1.73, 2.74, 46.47], [0.43, 4.12, 45.1], [4.3, 2.76, 43.72], [0.42, 1.38, 42.35], [1.71, 2.76, 40.97], [0.42, 4.14, 39.59], [4.3, 2.76, 38.21], [0.42, 1.38, 36.83], [1.71, 2.76, 35.46], [0.42, 4.14, 34.08], [4.3, 2.76, 32.7], [0.42, 1.38, 31.32], [1.72, 2.75, 29.97], [0.47, 4.11, 28.57], [4.29, 2.78, 27.22], [5.06, 1.0, 25.84], [0.63, 1.24, 49.15], [4.3, 2.58, 48.01]], "largest_force_eV_per_A": 0.01}, "notes_on_the_results": {"warnings": ["Alone, the slab of Si has states deep in its gap, as a face that isn't fully reconstructed does. Its bare levels, the dipole and the work may therefore be far from a real surface's, and so may the line-up where the crystals hardly bond.", "The joined cell has next to no gap in r²SCAN, so the offsets depend on how the states there are filled."]}, "run_times": ["structure search with the learned potential PET-MAD and D3 (86 atoms): 166 s on 16 vCPUs (AMD EPYC).", "r²SCAN+rVV10 potentials and edges of a bulk crystal in our DFT code, 2 runs (2 to 4 atoms): 5 to 6 s each on 16 vCPUs (Intel Xeon).", "HSE06 band edges of a bulk crystal in our DFT code, 2 runs (2 to 4 atoms): 6 to 9 s each on 16 vCPUs (Intel Xeon).", "r²SCAN+rVV10 relaxation of a slab in our DFT code, 3 runs (38 to 86 atoms): 52 to 791 s each on 16 vCPUs (AMD EPYC).", "r²SCAN+rVV10 single point of a slab in our DFT code, 3 runs (38 to 86 atoms): 10 to 63 s each on 16 vCPUs (AMD EPYC, Intel Xeon)."]}